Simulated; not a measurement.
{"film": "amorphous In–Ga oxide (In:Ga = 1:1)", "defect": "two H in an oxygen vacancy", "series": "Pairs of H in oxygen vacancies in amorphous In–Ga oxide (In:Ga = 1:1), from site to site", "method": "Plane-wave PAW DFT in our DFT code, at the one k-point (¼, ¼, ¼) and at the film's own fixed lattice. r²SCAN found the structures, with the middle of a smooth cutoff at 330 eV in the searches and then at 540 eV. HSE06, DD-PBE0 and HISS are single points at those structures, at 510 eV. DD-PBE0 has 1/ε∞ = 0.275 of exact exchange, by the film's calculated ε∞, and HISS is a double range-separated hybrid. An even number of electrons was relaxed without spin, and then tested for a lower magnetic state in r²SCAN, but in the hybrids only at saddles with a narrow gap. \"HSE06, relaxed\" is no single point, but has each structure converged again in HSE06. At each charge DFT relaxed starting structures about the site, and for a full shell that stayed there a learned potential proposed more. The lowest form at the site was taken, which needn't be the lowest in the cell. Where hops were searched, it then settled, step by step, into any lower minimum that it reaches with its electrons kept, either over less than 0.2 eV or, if that minimum is no hop away, by a way no higher than its lowest hop. Values are for the settled form unless they say otherwise. At charge 0 only forms with both H on metals were searched, and others may lie lower. At +2, which was searched less widely, the pair is H₂, or one H on metal with a hydroxyl near it. A hop moves an O or H by over 1.5 Å to another site, or changes what an H is bonded to. It keeps any trapped electrons at every minimum and saddle on its way, and in r²SCAN has a barrier back of at least 0.15 eV. Its barrier is r²SCAN's highest saddle over the start, with no zero-point energy or correction for images. Where it has several, those within 0.1 eV of that one were tested too, and some lower ones, as where its prefactor is large. Its rate adds the waiting time over any of them that lengthens the wait by a quarter or more in some method. An untested one may still be the slowest. A rate is along that one way, and counts no time in any minimum but the start. A hop's end may fall further. A single hop may be undone, so these aren't the activation energies of diffusion. Climbing-image nudged elastic bands (NEBs) ran towards the likeliest neighbouring minima. A saddle was sought at each hump, and any that converged was relaxed down both sides, until saddles, or NEBs with no hump, joined the two ends, or a few rounds had run. The lowest hops found are given, with each sort of end in turn. Rates are from harmonic transition-state theory with quantum modes and no thermal expansion, times Skodje and Truhlar's tunnelling factor for a parabolic barrier. A prefactor is one saddle's rate divided by exp(−barrier/kT), so it includes the zero-point energy, which the barrier leaves out. Every method's rate has r²SCAN's prefactor, in which any other mode within 15 cm⁻¹ of zero counts as 15. The modes are the whole cell's, at the lower cutoff. Structures and charges are r²SCAN's. In, Ga and Zn count as bonded to O within 2.65, 2.35 and 2.5 Å, and to H within 2.45, 2.2 and 2.25. A bond to O is broken or made if it passes that by 0.15 Å on both sides. Coordinates are in Å from the O, the vacant site, the H or the middle of two H.", "film's_making": "The film is modelled by 8 cubic, periodic and stoichiometric cells of 180 atoms, with no surface and no hydrogen of their own. A learned potential cooled each from a melt, at 10 K/ps from 1,900 to 700 K, at no pressure. r²SCAN relaxed the cells to zero pressure, though a cube keeps a shear stress of about 1 GPa, and aged them: it put a vacancy (neutral, and +2) or a proton at each O, or a hydride beside each metal atom, relaxed, undid that and relaxed again, and kept any form that was over 0.04 eV lower with no O–O or metal–metal bond. A wider search can still find lower ones. A sputtered or ALD film isn't made so, and its structure may differ.", "known_errors": "At 34 sites r²SCAN's search was repeated with twice the effort and another seed. Of their 50 lowest barriers, 37 stayed within 0.05 eV. The rest moved by a median of 24%, and three several-fold, mostly as the defect began in another form. At the full cutoff and with opposite finite differences, 12 hops' r²SCAN prefactors moved by 0.08 of a decade (root mean square; 20%), but the harmonic approximation itself wasn't tested. Converged again in cells eight times as large, in r²SCAN at the lower cutoff, 61 barriers moved by 0.10 eV (root mean square; 12% of their mean), and most where the defect rearranges the film widely. Nine more had saddles whose filled level lay over r²SCAN's conduction edge or within 0.3 eV of it, and at least four of those ionised. Even with their electrons kept at the defect, the nine fell by 25% on average (17% in HSE06 at those structures), and two by over 75%. At the same structures, 31 r²SCAN barriers differed in VASP by 0.05 eV (root mean square; 6%). Against the RPA at the same structures, 36 barriers of defects with H were on average 12% lower in r²SCAN, and 7 to 8% in HSE06 and DD-PBE0, while HISS's scattered by 12%. For 24 of bare vacancies, the root mean square difference was 5% in HSE06 and DD-PBE0, 10% in r²SCAN and 14% in HISS.", "lab_check": "We found no measured barrier or rate that is known to be this defect's, so these values are unchecked. Models of films' anneals and transistors' drift that were built on like calculations have missed their tests against measurements.", "cell": {"atoms": "In36 Ga36 O108", "side_Å": 13.31, "film's_density_g/cm³": 6.02}, "site": "cell 4, site 131 (In2Ga), an O that was chosen at random, apart from its cell's others", "charges": [{"charge": "0", "start": {"vacant_O_site_in_the_perfect_film": {"its_metals_(and_how_many_O_each_has)": "Ga at 1.83 Å (4 O), In at 2.09 Å (5 O), In at 2.10 Å (6 O)", "Bader_charge_e": -1.29, "electron's_potential_energy_over_the_mean_at_O_eV": 0.13}, "hydrogen_is": "two H on metals", "hydrogen": [{"nearest_O_Å": 2.686, "its_metals": "In at 1.78 Å (4 O)", "other_H_Å": 2.622, "Bader_charge_e": -0.4}, {"nearest_O_Å": 2.714, "its_metals": "Ga at 1.61 Å (3 O), In at 2.32 Å (5 O), In at 2.34 Å (4 O)", "other_H_Å": 2.622, "Bader_charge_e": -0.47}]}, "search": "31 relaxations at neighbouring places, 11 NEBs and 16 saddles", "hops": [{"hop": "from two H on metals to one H on metal and a hydroxyl", "saddles_on_the_way": 1, "H_moves_Å": [1.02, 2.05], "film's_change": {"furthest_move": "O by 0.56 Å", "move_over_0.5_Å": "1 O and 2 In", "bonds_broken": "1 Ga–O", "bonds_made": "1 Ga–O"}, "saddle": {"its_unstable_mode_moves_most": "H", "hydrogen": [{"nearest_O_Å": 2.575, "its_metals": "In at 1.85 Å (4 O), In at 2.10 Å (5 O)", "other_H_Å": 2.972, "Bader_charge_e": -0.44}, {"nearest_O_Å": 1.318, "next_O_Å": 2.52, "between_those_O_Å": 3.23, "nearest_O's_metals": "In at 2.14 Å (5 O), In at 2.17 Å (5 O), In at 2.25 Å (6 O)", "its_metals": "Ga at 1.76 Å (3 O), In at 2.37 Å (5 O)", "other_H_Å": 2.972, "Bader_charge_e": 0.08}], "atoms_within_3.5_Å_of_the_moving_H_xyz": "H 0.00 0.00 0.00; O -1.18 -0.56 0.20; Ga 1.37 0.69 -0.86; In 0.00 -1.85 1.48; O 0.38 0.42 -2.46; O 1.13 2.57 -0.63; H 2.07 -1.54 1.47; O -1.58 2.19 1.28; Ga -0.54 2.99 -0.02; In -2.94 0.61 0.98; In -2.37 -1.83 -1.05; In 2.26 0.11 2.29; O 2.94 0.16 -1.78; O 0.46 -0.79 3.34; O 1.18 1.86 2.67; O 0.03 -3.47 0.09", "imaginary_wavenumber_cm⁻¹": 1222}, "end": {"hydrogen_is": "one H on metal and a hydroxyl", "hydrogen": [{"nearest_O_Å": 2.634, "its_metals": "In at 1.86 Å (5 O), In at 2.09 Å (4 O)", "other_H_Å": 3.484, "Bader_charge_e": -0.45}, {"nearest_O_Å": 1.007, "next_O_Å": 1.55, "between_those_O_Å": 2.56, "nearest_O's_metals": "In at 2.16 Å (6 O), In at 2.22 Å (5 O), In at 2.31 Å (6 O)", "other_H_Å": 3.484, "Bader_charge_e": 0.62}], "trapped_electrons": {"of_the_highest_filled_level": "Ga with 3 O has 27% (and gains 0.84 e), In with 4 O has 12% (and gains 0.42 e)", "closest_of_those_metals": "Ga–In at 2.75 Å, against 3.36 in the perfect film"}}, "end_over_the_start_eV": {"r²SCAN": 0.22, "HSE06": 0.12, "DD-PBE0": 0.14, "HISS": 0.25, "HSE06, relaxed": 0.12}, "barrier_eV": {"r²SCAN": 1.16, "HSE06": 1.15, "DD-PBE0": 1.19, "HISS": 1.31, "HSE06, relaxed": 1.15}, "barrier's_range_across_methods": {"eV": 0.16, "percent_of_their_mean": 14}, "zero-point_change_eV": -0.06, "rates": {"100 °C": {"prefactor_THz": 210.0, "log10_of_the_rate_per_second": {"r²SCAN": -1.3, "HSE06": -1.3, "DD-PBE0": -1.7, "HISS": -3.4, "HSE06, relaxed": -1.2}, "range_in_decades": 2.2, "H's_rate_over_D's": 3.6}, "250 °C": {"prefactor_THz": 76.0, "log10_of_the_rate_per_second": {"r²SCAN": 2.7, "HSE06": 2.8, "DD-PBE0": 2.5, "HISS": 1.2, "HSE06, relaxed": 2.8}, "range_in_decades": 1.6, "H's_rate_over_D's": 2.2}, "400 °C": {"prefactor_THz": 52.0, "log10_of_the_rate_per_second": {"r²SCAN": 5.1, "HSE06": 5.1, "DD-PBE0": 4.8, "HISS": 3.9, "HSE06, relaxed": 5.1}, "range_in_decades": 1.2, "H's_rate_over_D's": 1.8}}}, {"hop": "H moves among the metals", "saddles_on_the_way": 1, "H_moves_Å": [2.51, 3.51], "film's_change": {"furthest_move": "O by 0.75 Å", "move_over_0.5_Å": "3 O", "bonds_broken": "1 In–O", "bonds_made": "1 In–O"}, "saddle": {"its_unstable_mode_moves_most": "H", "hydrogen": [{"nearest_O_Å": 2.728, "its_metals": "Ga at 1.67 Å (3 O), In at 2.11 Å (5 O)", "other_H_Å": 2.567, "Bader_charge_e": -0.49}, {"nearest_O_Å": 2.316, "its_metals": "In at 1.84 Å (4 O), Ga at 2.11 Å (4 O)", "other_H_Å": 2.567, "Bader_charge_e": -0.46}], "atoms_within_3.5_Å_of_the_moving_H_xyz": "H 0.00 0.00 0.00; In -0.17 -1.22 1.36; Ga 2.07 0.39 -0.03; O -1.44 0.77 -1.64; O 1.79 -1.40 0.55; Ga -1.03 -1.02 -1.89; O -1.39 0.36 1.99; O 1.49 1.13 -1.63; H -1.25 -2.14 -0.67; O 1.78 1.40 1.54; In -0.39 2.10 1.85; Ga 0.03 2.31 -1.82; O -0.63 2.91 -0.15; O 0.51 -1.53 -2.74; Ga -3.05 1.31 -0.98", "imaginary_wavenumber_cm⁻¹": 234}, "end": {"hydrogen_is": "two H on metals", "hydrogen": [{"nearest_O_Å": 2.745, "its_metals": "Ga at 1.67 Å (3 O), In at 2.25 Å (5 O), In at 2.29 Å (4 O)", "other_H_Å": 3.475, "Bader_charge_e": -0.49}, {"nearest_O_Å": 2.317, "its_metals": "In at 1.85 Å (4 O), Ga at 1.87 Å (4 O), In at 2.31 Å (4 O)", "other_H_Å": 3.475, "Bader_charge_e": -0.48}]}, "end_over_the_start_eV": {"r²SCAN": 1.16, "HSE06": 1.08, "DD-PBE0": 1.08, "HISS": 1.1, "HSE06, relaxed": 1.09}, "barrier_eV": {"r²SCAN": 1.32, "HSE06": 1.29, "DD-PBE0": 1.29, "HISS": 1.34, "HSE06, relaxed": 1.28}, "barrier's_range_across_methods": {"eV": 0.06, "percent_of_their_mean": 4}, "zero-point_change_eV": 0.0, "rates": {"100 °C": {"prefactor_THz": 18.0, "log10_of_the_rate_per_second": {"r²SCAN": -4.6, "HSE06": -4.1, "DD-PBE0": -4.2, "HISS": -4.8, "HSE06, relaxed": -4.0}, "range_in_decades": 0.8, "H's_rate_over_D's": 1.2}, "250 °C": {"prefactor_THz": 19.0, "log10_of_the_rate_per_second": {"r²SCAN": 0.5, "HSE06": 0.9, "DD-PBE0": 0.8, "HISS": 0.4, "HSE06, relaxed": 1.0}, "range_in_decades": 0.5, "H's_rate_over_D's": 1.2}, "400 °C": {"prefactor_THz": 20.0, "log10_of_the_rate_per_second": {"r²SCAN": 3.4, "HSE06": 3.6, "DD-PBE0": 3.6, "HISS": 3.3, "HSE06, relaxed": 3.7}, "range_in_decades": 0.4, "H's_rate_over_D's": 1.2}}}, {"hop": "from two H on metals to H₂", "saddles_on_the_way": 1, "H_moves_Å": [1.02, 3.18], "film's_change": {"furthest_move": "In by 0.47 Å"}, "saddle": {"its_unstable_mode_moves_most": "H", "hydrogen": [{"nearest_O_Å": 2.794, "its_metals": "In at 2.19 Å (4 O), In at 2.22 Å (5 O)", "other_H_Å": 0.869, "Bader_charge_e": -0.02}, {"nearest_O_Å": 2.49, "its_metals": "Ga at 1.69 Å (3 O)", "other_H_Å": 0.869, "Bader_charge_e": -0.23}], "atoms_within_3.5_Å_of_the_moving_H_xyz": "H 0.00 0.00 0.00; H -0.10 0.06 -0.86; In 0.76 0.57 1.97; In -1.58 -1.15 1.05; Ga 0.17 1.49 -1.72; O 2.46 1.09 0.73; O -2.84 0.04 -0.27; O 1.69 0.83 -2.40; O -0.01 -1.70 -2.63; O -0.26 3.00 -0.85; O -1.47 -2.85 -0.29; O 2.75 -1.62 -0.59; O -1.08 -0.25 3.06; O -1.06 1.00 -2.97; O -0.24 2.41 2.35", "imaginary_wavenumber_cm⁻¹": 411}, "end": {"hydrogen_is": "H₂", "hydrogen": [{"nearest_O_Å": 1.999, "other_H_Å": 0.758, "Bader_charge_e": 0.06}, {"nearest_O_Å": 2.403, "other_H_Å": 0.758, "Bader_charge_e": -0.09}], "trapped_electrons": {"of_the_highest_filled_level": "Ga with 3 O has 20% (and gains 0.62 e), In with 4 O has 15% (and gains 0.49 e)", "closest_of_those_metals": "Ga–In at 2.88 Å, against 3.36 in the perfect film"}}, "end_over_the_start_eV": {"r²SCAN": 0.16, "HSE06": 0.17, "DD-PBE0": 0.2, "HISS": 0.31, "HSE06, relaxed": 0.16}, "barrier_eV": {"r²SCAN": 1.45, "HSE06": 1.51, "DD-PBE0": 1.57, "HISS": 1.74, "HSE06, relaxed": 1.51}, "barrier's_range_across_methods": {"eV": 0.29, "percent_of_their_mean": 19}, "zero-point_change_eV": -0.01, "rates": {"100 °C": {"prefactor_THz": 18.0, "log10_of_the_rate_per_second": {"HSE06": -7.1, "DD-PBE0": -7.9, "HISS": -10.2, "HSE06, relaxed": -7.1}, "range_in_decades": 3.1, "H's_rate_over_D's": 1.1}, "250 °C": {"prefactor_THz": 21.0, "log10_of_the_rate_per_second": {"HSE06": -1.2, "DD-PBE0": -1.8, "HISS": -3.4, "HSE06, relaxed": -1.2}, "range_in_decades": 2.2, "H's_rate_over_D's": 1.1}, "400 °C": {"prefactor_THz": 24.0, "log10_of_the_rate_per_second": {"HSE06": 2.1, "DD-PBE0": 1.7, "HISS": 0.4, "HSE06, relaxed": 2.1}, "range_in_decades": 1.7, "H's_rate_over_D's": 1.1}}, "notes": ["At the saddle, in r²SCAN, the highest filled level lies over the conduction edge or within 0.3 eV of it, so in a larger cell the band may take its electrons."]}]}], "note_on_the_runs": "A run of rough relaxations has up to four, with the time of all and the steps of the longest.", "run_times": ["rough r²SCAN relaxations of a search, in our DFT code, 8 runs (181 atoms): 450 to 773 s each on 8 vCPUs (AMD EPYC).", "rough r²SCAN bands, with their saddles and descents, in our DFT code, 11 runs (181 atoms): 481 to 3,101 s each on 8 vCPUs (AMD EPYC).", "r²SCAN saddle search and single point, in our DFT code, 3 runs (181 atoms): 346 to 394 s each on 8 vCPUs (AMD EPYC).", "single points in HSE06, DD-PBE0, HISS, with the search for lower states, in our DFT code, 6 runs (181 atoms): 39 to 119 s each on one H200.", "HSE06 saddle search and single point, in our DFT code, 3 runs (181 atoms): 37 to 39 s each on one H200.", "r²SCAN relaxation and single point, in our DFT code, 3 runs (181 atoms): 267 to 391 s each on 8 vCPUs (AMD EPYC).", "HSE06 relaxation and single point, in our DFT code, 3 runs (181 atoms): 21 to 29 s each on one H200.", "the whole cell's rough r²SCAN force constants, by finite differences, in our DFT code, 4 runs (181 atoms): 194 to 229 s each on one H200."]}